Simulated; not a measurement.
{"series": "Diffusion of F as an interstitial along interfaces of CoSi2 (fluorite)", "what_changes": "the liner or cap", "about": "These values are gathered from the members' own records, and the series may have further members that aren't given here. A pair of members is compared in the methods that have both. The methods disagree on it if two put it in opposite orders, each by more than any stated margin, and it's otherwise too close to tell if one is within that margin. Signs are counted likewise. A percentage is null where the mean size is within the margin. Agreement between methods doesn't show that they're right.", "quantities": [{"quantity": "migration barrier in the easiest direction, in eV", "methods_and_checks": ["r²SCAN forms and saddles in the DFT code, from a learned potential's search, with the other methods as single points on those structures, scaled to their own lattices. They're at 0 K, with one defect in a small periodic cell. Each migration barrier counts from the lowest state in its own cell, so an interface that binds the mover can have a higher one than the crystal and still carry more. A migration barrier leaves out the cost of forming the defect. Antisites weren't sought beside a guest, while one of the host's own defects stands for any small group that was found with that atom less or more. Guests weren't tried inside the liner or cap. This sort missed its lab check, of activation energies along wires' interfaces. Differences between liners or caps were off by 0.39 eV, or 128% of their measured size. Real liners and caps are often amorphous, and ours are crystals. "], "members": [{"member": "coincidence interface of Si-terminated CoSi2(111) with Si-terminated 3C-SiC(111)", "note": "For F as an interstitial, at the interface: its lowest form also has Si of the clean cell over 0.7 Å from any site, as when the guest pushes an atom aside or takes its place, or the other material flexes. Its routes don't pass that form, so its barriers assume equilibrium between the forms, and leaving it may take more.", "r²SCAN": 2.08, "PBEsol": 1.52, "RPBE": 2.0}, {"member": "coincidence interface of Si-terminated CoSi2(111) with Ta-terminated WC-type TaN(0001)", "r²SCAN": 2.31, "PBEsol": 2.14, "RPBE": 2.08}, {"member": "coincidence interface of Si-terminated CoSi2(111) with β-Si3N4(0001)", "note": "This cell is only 7.5 Å wide, so its energies depend on the coverage. ", "r²SCAN": 1.48, "PBEsol": 1.28, "RPBE": 1.31}], "agreement": {"margin": 0.05, "all methods": {"on_each_member's_sign": {"agree": 3, "disagree": 0}, "on_each_pair's_order": {"agree": 3, "disagree": 0}}, "PBEsol against r²SCAN": {"on_each_member's_sign": {"agree": 3, "disagree": 0}, "on_each_pair's_order": {"agree": 3, "disagree": 0}, "mean_difference": -0.31, "mean_absolute_difference_as_percent_of_the_mean_size": 15.8, "mean_absolute_difference_in_changes_between_members_as_percent_of_their_mean_size": 47.0}, "RPBE against r²SCAN": {"on_each_member's_sign": {"agree": 3, "disagree": 0}, "on_each_pair's_order": {"agree": 3, "disagree": 0}, "mean_difference": -0.16, "mean_absolute_difference_as_percent_of_the_mean_size": 8.2, "mean_absolute_difference_in_changes_between_members_as_percent_of_their_mean_size": 18.1}}}, {"quantity": "segregation energy of the lowest state, in eV (negative where it's bound)", "methods_and_checks": [{"for": ["coincidence interface of Si-terminated CoSi2(111) with Si-terminated 3C-SiC(111)", "coincidence interface of Si-terminated CoSi2(111) with Ta-terminated WC-type TaN(0001)"], "about": "r²SCAN forms and saddles in the DFT code, from a learned potential's search, with the other methods as single points on those structures, scaled to their own lattices. They're at 0 K, with one defect in a small periodic cell. Each migration barrier counts from the lowest state in its own cell, so an interface that binds the mover can have a higher one than the crystal and still carry more. A migration barrier leaves out the cost of forming the defect. Antisites weren't sought beside a guest, while one of the host's own defects stands for any small group that was found with that atom less or more. Guests weren't tried inside the liner or cap. This sort missed its lab check, of activation energies along wires' interfaces. Differences between liners or caps were off by 0.39 eV, or 128% of their measured size. Real liners and caps are often amorphous, and ours are crystals. The perfect crystal's energy, from which a segregation energy counts, is corrected to a cell of 324 sites, by r²SCAN's change there, in every method. "}, {"for": ["coincidence interface of Si-terminated CoSi2(111) with β-Si3N4(0001)"], "about": "r²SCAN forms and saddles in the DFT code, from a learned potential's search, with the other methods as single points on those structures, scaled to their own lattices. They're at 0 K, with one defect in a small periodic cell. Each migration barrier counts from the lowest state in its own cell, so an interface that binds the mover can have a higher one than the crystal and still carry more. A migration barrier leaves out the cost of forming the defect. Antisites weren't sought beside a guest, while one of the host's own defects stands for any small group that was found with that atom less or more. Guests weren't tried inside the liner or cap. This sort missed its lab check, of activation energies along wires' interfaces. Differences between liners or caps were off by 0.39 eV, or 128% of their measured size. Real liners and caps are often amorphous, and ours are crystals. "}], "members": [{"member": "coincidence interface of Si-terminated CoSi2(111) with Si-terminated 3C-SiC(111)", "note": "For F as an interstitial, at the interface: its lowest form also has Si of the clean cell over 0.7 Å from any site, as when the guest pushes an atom aside or takes its place, or the other material flexes. Its routes don't pass that form, so its barriers assume equilibrium between the forms, and leaving it may take more. For F as an interstitial, in the perfect crystal: its lowest form also has Co of the clean cell over 0.7 Å from any site, as when the guest pushes an atom aside or takes its place. Its routes don't pass that form, so its barriers assume equilibrium between the forms, and leaving it may take more.", "r²SCAN": -1.97, "PBEsol": -1.51, "RPBE": -1.97}, {"member": "coincidence interface of Si-terminated CoSi2(111) with Ta-terminated WC-type TaN(0001)", "note": "For F as an interstitial, in the perfect crystal: its lowest form also has Co of the clean cell over 0.7 Å from any site, as when the guest pushes an atom aside or takes its place. Its routes don't pass that form, so its barriers assume equilibrium between the forms, and leaving it may take more.", "r²SCAN": -0.98, "PBEsol": -0.89, "RPBE": -0.81}, {"member": "coincidence interface of Si-terminated CoSi2(111) with β-Si3N4(0001)", "note": "For F as an interstitial, in the perfect crystal: its lowest form also has Co of the clean cell over 0.7 Å from any site, as when the guest pushes an atom aside or takes its place. Its routes don't pass that form, so its barriers assume equilibrium between the forms, and leaving it may take more. This cell is only 7.5 Å wide, so its energies depend on the coverage. ", "r²SCAN": -1.82, "PBEsol": -1.69, "RPBE": -1.59}], "agreement": {"margin": 0.05, "all methods": {"on_each_member's_sign": {"agree": 3, "disagree": 0}, "on_each_pair's_order": {"agree": 2, "disagree": 1}}, "PBEsol against r²SCAN": {"on_each_member's_sign": {"agree": 3, "disagree": 0}, "on_each_pair's_order": {"agree": 2, "disagree": 1}, "mean_difference": 0.227, "mean_absolute_difference_as_percent_of_the_mean_size": 14.3, "mean_absolute_difference_in_changes_between_members_as_percent_of_their_mean_size": 37.4}, "RPBE against r²SCAN": {"on_each_member's_sign": {"agree": 3, "disagree": 0}, "on_each_pair's_order": {"agree": 3, "disagree": 0}, "mean_difference": 0.133, "mean_absolute_difference_as_percent_of_the_mean_size": 8.4, "mean_absolute_difference_in_changes_between_members_as_percent_of_their_mean_size": 23.2}}}, {"quantity": "migration barrier in the easiest direction less the perfect crystal's, in eV", "methods_and_checks": ["r²SCAN forms and saddles in the DFT code, from a learned potential's search, with the other methods as single points on those structures, scaled to their own lattices. They're at 0 K, with one defect in a small periodic cell. Each migration barrier counts from the lowest state in its own cell, so an interface that binds the mover can have a higher one than the crystal and still carry more. A migration barrier leaves out the cost of forming the defect. Antisites weren't sought beside a guest, while one of the host's own defects stands for any small group that was found with that atom less or more. Guests weren't tried inside the liner or cap. This sort missed its lab check, of activation energies along wires' interfaces. Differences between liners or caps were off by 0.39 eV, or 128% of their measured size. Real liners and caps are often amorphous, and ours are crystals. "], "members": [{"member": "coincidence interface of Si-terminated CoSi2(111) with Si-terminated 3C-SiC(111)", "note": "For F as an interstitial, at the interface: its lowest form also has Si of the clean cell over 0.7 Å from any site, as when the guest pushes an atom aside or takes its place, or the other material flexes. Its routes don't pass that form, so its barriers assume equilibrium between the forms, and leaving it may take more. For F as an interstitial, in the perfect crystal: its lowest form also has Co of the clean cell over 0.7 Å from any site, as when the guest pushes an atom aside or takes its place. Its routes don't pass that form, so its barriers assume equilibrium between the forms, and leaving it may take more.", "r²SCAN": 0.5, "PBEsol": 0.05, "RPBE": 0.63}, {"member": "coincidence interface of Si-terminated CoSi2(111) with Ta-terminated WC-type TaN(0001)", "note": "For F as an interstitial, in the perfect crystal: its lowest form also has Co of the clean cell over 0.7 Å from any site, as when the guest pushes an atom aside or takes its place. Its routes don't pass that form, so its barriers assume equilibrium between the forms, and leaving it may take more.", "r²SCAN": 0.73, "PBEsol": 0.67, "RPBE": 0.71}, {"member": "coincidence interface of Si-terminated CoSi2(111) with β-Si3N4(0001)", "note": "For F as an interstitial, in the perfect crystal: its lowest form also has Co of the clean cell over 0.7 Å from any site, as when the guest pushes an atom aside or takes its place. Its routes don't pass that form, so its barriers assume equilibrium between the forms, and leaving it may take more. This cell is only 7.5 Å wide, so its energies depend on the coverage. ", "r²SCAN": -0.09, "PBEsol": -0.19, "RPBE": -0.05}], "agreement": {"margin": 0.05, "all methods": {"on_each_member's_sign": {"agree": 1, "disagree": 0, "too_close_to_tell": 2}, "on_each_pair's_order": {"agree": 3, "disagree": 0}}, "PBEsol against r²SCAN": {"on_each_member's_sign": {"agree": 2, "disagree": 0, "too_close_to_tell": 1}, "on_each_pair's_order": {"agree": 3, "disagree": 0}, "mean_difference": -0.203, "mean_absolute_difference_as_percent_of_the_mean_size": 46.2, "mean_absolute_difference_in_changes_between_members_as_percent_of_their_mean_size": 47.6}, "RPBE against r²SCAN": {"on_each_member's_sign": {"agree": 2, "disagree": 0, "too_close_to_tell": 1}, "on_each_pair's_order": {"agree": 3, "disagree": 0}, "mean_difference": 0.05, "mean_absolute_difference_as_percent_of_the_mean_size": 14.4, "mean_absolute_difference_in_changes_between_members_as_percent_of_their_mean_size": 18.3}}}, {"quantity": "activation energy of that mover's dilute flux in the easiest direction less the perfect crystal's, in eV (with the segregation energy counted)", "methods_and_checks": [{"for": ["coincidence interface of Si-terminated CoSi2(111) with Si-terminated 3C-SiC(111)", "coincidence interface of Si-terminated CoSi2(111) with Ta-terminated WC-type TaN(0001)"], "about": "r²SCAN forms and saddles in the DFT code, from a learned potential's search, with the other methods as single points on those structures, scaled to their own lattices. They're at 0 K, with one defect in a small periodic cell. Each migration barrier counts from the lowest state in its own cell, so an interface that binds the mover can have a higher one than the crystal and still carry more. A migration barrier leaves out the cost of forming the defect. Antisites weren't sought beside a guest, while one of the host's own defects stands for any small group that was found with that atom less or more. Guests weren't tried inside the liner or cap. This sort missed its lab check, of activation energies along wires' interfaces. Differences between liners or caps were off by 0.39 eV, or 128% of their measured size. Real liners and caps are often amorphous, and ours are crystals. The perfect crystal's energy, from which a segregation energy counts, is corrected to a cell of 324 sites, by r²SCAN's change there, in every method. "}, {"for": ["coincidence interface of Si-terminated CoSi2(111) with β-Si3N4(0001)"], "about": "r²SCAN forms and saddles in the DFT code, from a learned potential's search, with the other methods as single points on those structures, scaled to their own lattices. They're at 0 K, with one defect in a small periodic cell. Each migration barrier counts from the lowest state in its own cell, so an interface that binds the mover can have a higher one than the crystal and still carry more. A migration barrier leaves out the cost of forming the defect. Antisites weren't sought beside a guest, while one of the host's own defects stands for any small group that was found with that atom less or more. Guests weren't tried inside the liner or cap. This sort missed its lab check, of activation energies along wires' interfaces. Differences between liners or caps were off by 0.39 eV, or 128% of their measured size. Real liners and caps are often amorphous, and ours are crystals. "}], "members": [{"member": "coincidence interface of Si-terminated CoSi2(111) with Si-terminated 3C-SiC(111)", "note": "For F as an interstitial, at the interface: its lowest form also has Si of the clean cell over 0.7 Å from any site, as when the guest pushes an atom aside or takes its place, or the other material flexes. Its routes don't pass that form, so its barriers assume equilibrium between the forms, and leaving it may take more. For F as an interstitial, in the perfect crystal: its lowest form also has Co of the clean cell over 0.7 Å from any site, as when the guest pushes an atom aside or takes its place. Its routes don't pass that form, so its barriers assume equilibrium between the forms, and leaving it may take more.", "r²SCAN": -1.47, "PBEsol": -1.46, "RPBE": -1.33}, {"member": "coincidence interface of Si-terminated CoSi2(111) with Ta-terminated WC-type TaN(0001)", "note": "For F as an interstitial, in the perfect crystal: its lowest form also has Co of the clean cell over 0.7 Å from any site, as when the guest pushes an atom aside or takes its place. Its routes don't pass that form, so its barriers assume equilibrium between the forms, and leaving it may take more.", "r²SCAN": -0.25, "PBEsol": -0.22, "RPBE": -0.1}, {"member": "coincidence interface of Si-terminated CoSi2(111) with β-Si3N4(0001)", "note": "For F as an interstitial, in the perfect crystal: its lowest form also has Co of the clean cell over 0.7 Å from any site, as when the guest pushes an atom aside or takes its place. Its routes don't pass that form, so its barriers assume equilibrium between the forms, and leaving it may take more. This cell is only 7.5 Å wide, so its energies depend on the coverage. ", "r²SCAN": -1.91, "PBEsol": -1.88, "RPBE": -1.65}], "agreement": {"margin": 0.05, "all methods": {"on_each_member's_sign": {"agree": 3, "disagree": 0}, "on_each_pair's_order": {"agree": 3, "disagree": 0}}, "PBEsol against r²SCAN": {"on_each_member's_sign": {"agree": 3, "disagree": 0}, "on_each_pair's_order": {"agree": 3, "disagree": 0}, "mean_difference": 0.0233, "mean_absolute_difference_as_percent_of_the_mean_size": 1.9, "mean_absolute_difference_in_changes_between_members_as_percent_of_their_mean_size": 1.2}, "RPBE against r²SCAN": {"on_each_member's_sign": {"agree": 3, "disagree": 0}, "on_each_pair's_order": {"agree": 3, "disagree": 0}, "mean_difference": 0.183, "mean_absolute_difference_as_percent_of_the_mean_size": 15.2, "mean_absolute_difference_in_changes_between_members_as_percent_of_their_mean_size": 7.2}}}]}